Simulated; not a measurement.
{"material": "P-3m1 CaZn₂P₂(0001) on R-3m TlBiS₂(0001)", "family": "junctions of semiconductors and insulators", "design": {"substrate": "TlBiS2", "film": "CaZn2P2", "fit": 1}, "method": "One abrupt interface between two stoichiometric slabs in vacuum, at 0 K, with the film strained to the substrate. Indices are on the axes of each space group's standard setting. Each crystal was relaxed beforehand in r²SCAN+rVV10 in VASP. The learned potential PET-MAD ranked its faces and endings, and with D3 chose the arrangement, and but for magnetic metals and some other magnets set the film's thinning and inner displacements and each slab's far face, which DFT holds as they are. r²SCAN+rVV10 in our DFT code (PAW, 480 eV, dipole correction) relaxed up to 6 Å on each side of the interface, and the same atoms of each slab alone, for up to three pairs of endings. The values are those of the pair with the highest work of separation less the cost of its two cuts, which is the potential's less what the bare slabs gain in DFT. Band edges are those of the unstrained bulk crystals in HSE06, plus any spin–orbit shift, lined up by the atoms' potentials in each slab's middle, and followed to the interface along any field there. The spin–orbit shifts of TlBiS₂ are HSE06's own, on that build. They're how far the whole zone's edges move, against the mean potential, when the coupling is turned on. The spin–orbit shifts of CaZn₂P₂ are from r²SCAN in VASP.", "check_against_measurements": {"summary": "The valence offsets were compared with published measurements on 103 pairs, whatever face was measured, and the conduction offsets on 40, many of them derived from measured gaps. They were 0.91 and 0.93 eV off (root mean square). Half of the valence offsets were within 0.38 eV, but 19 missed by over 1 eV, and the worst by 3.9 eV. Sorted afterwards, those with a face that is said to be made neutral by a partly filled plane, or with a warning of a field, did no better than predicting no change, and those with a gap of over 6 eV were about 1.2 eV off. The work and the dipole are unchecked. About a fifth of the library was added after this comparison: most of its magnets, ordered alloys and semimetals, every crystal of over 24 atoms, and those with Pr, Nd or a noble gas.", "properties": {"valence offset": {"bar": "missed, with a mean error in a change of 0.92 eV, against a bar of 0.35 and 1.76 for predicting no change", "least_change_taken_as_resolved": "0.95 eV"}, "conduction offset": {"bar": "missed, with a mean error in a change of 0.70 eV, against a bar of 0.35 and 1.42 for predicting no change", "least_change_taken_as_resolved": "0.95 eV"}}}, "known_limit": "Our DFT code often warns that a k-mesh, which is shifted off Γ, lacks the crystal's symmetry. For 107 bulk crystals with that warning, the HSE06 gaps were within 0.1 eV of VASP's. Its effect on the slabs is untested.", "warnings": ["Nothing tests how far the two crystals would react in time, or whether this interface could be grown. Other faces, endings or oxygen contents can give very different values."], "caution": "Some of these results are doubtful; see the notes after them.", "substrate": {"formula": "TlBiS2", "space_group": "R-3m", "lattice_lengths_A": [4.101, 4.101, 22.053], "face": "(0001)", "cells_in_the_ending": 2, "outer_planes_before_relaxing": "Tl, S₂ at 2.1 Å", "on_the_relaxed_bare_face": "each element's outermost atom lies at a depth of 0.0 Å for Tl, 1.8 Å for S and 3.3 Å for Bi", "hse06_gap_eV": 0.23, "r2scan_rvv10_gap_without_spin_orbit_coupling_eV": 0.58, "spin_orbit_coupling_included": true, "bare_ionisation_energy_eV": 4.29, "bare_electron_affinity_eV": 4.05}, "film": {"formula": "CaZn2P2", "space_group": "P-3m1", "lattice_lengths_A": [4.004, 4.004, 6.79], "face": "(0001)", "cells_in_the_ending": 1, "outer_planes_before_relaxing": "Zn, P at 0.7 Å, Ca at 2.5 Å", "on_the_relaxed_bare_face": "each element's outermost atom lies at a depth of 0.0 Å for Zn, 0.3 Å for P and 2.2 Å for Ca", "note": "The lattice lengths are the unstrained crystal's, and the bare levels the strained film's.", "hse06_gap_eV": 1.5, "r2scan_rvv10_gap_without_spin_orbit_coupling_eV": 1.08, "spin_orbit_coupling_included": true, "bare_ionisation_energy_eV": 4.99, "bare_electron_affinity_eV": 3.49}, "fit": "2 cells of CaZn₂P₂(0001) on 2 of TlBiS₂(0001), with [11-20] along [11-20], in 29.1 Å² and 64 atoms; the film is strained by +2.4% and +2.4% in the plane and −1.2% along its normal", "values": {"valence_offset_eV": -0.07, "conduction_offset_eV": 1.19, "work_of_separation_J_per_m2": 0.33, "shortest_distance_across_A": 2.77, "interface_dipole_eV": 0.63, "alignment": "between types I and II, as the two valence edges are nearly level"}, "standard_errors": {}, "definitions": {"valence_offset_eV": "The film's valence edge less the substrate's.", "conduction_offset_eV": "The film's conduction edge less the substrate's.", "work_of_separation_J_per_m2": "The energy to part the interface into two relaxed slabs, with the film still strained.", "shortest_distance_across_A": "The shortest distance between an atom of the substrate and one of the film.", "interface_dipole_eV": "How far joining raises the film's levels against the substrate's, from where a common vacuum level puts them."}, "search": ["the learned potential PET-MAD, with D3's dispersion, relaxed 32 placings, and has a work of separation of 0.37 J/m² for this one", "TlBiS₂(0001) is made neutral by a partly filled outer plane, and ends, before relaxing and in 2 cells of its face, in Tl, S₂ at 2.1 Å", "CaZn₂P₂ ends, before relaxing and in one cell of its face, in Zn, P at 0.7 Å, Ca at 2.5 Å"], "other_endings": [], "bonding": "shortest distance across 2.77 Å (Zn–Tl, the film's atom first); contacts within 1.17 times their covalent radii and 0.7 Å of both atoms' shortest: Zn–Tl 3.4 per nm² at 2.77 Å", "structure": {"cell_A": [[-2.05, 3.551, 0.0], [-6.151, -3.551, 0.0], [0.0, 0.0, 64.0]], "symbols": "Tl S S Bi Bi S S Tl Tl S S Bi Bi S S Tl Tl S S Bi Bi S S Tl Zn P Ca P Zn Zn P Ca P Zn Zn P Ca P Zn Zn P Ca P Zn Zn P Ca P Zn Zn P Ca P Zn Zn P Ca P Zn Zn P Ca P Zn", "substrate_atoms": 24, "positions_from_the_learned_potential_A": [[-4.15, -0.03, 7.66], [-6.1, -1.15, 9.56], [-2.12, -1.22, 9.5], [-2.06, 1.18, 11.1], [-4.12, -2.37, 11.09], [-4.04, 0.04, 12.68], [-0.07, -0.03, 12.64], [-4.1, 2.37, 14.78], [-6.15, -1.18, 14.78], [-6.15, 1.18, 16.88], [-2.05, 1.18, 16.88], [-8.2, -0.0, 18.45], [-4.1, -0.0, 18.45], [-4.1, 2.37, 20.02], [-6.15, -1.18, 20.02], [-2.05, 1.18, 22.13], [-6.15, 1.18, 22.13], [-4.17, -0.04, 24.24], [-6.11, -3.52, 24.27], [-6.15, -1.18, 25.81], [-2.04, -1.17, 25.83], [-2.11, 1.15, 27.38], [-4.06, -2.33, 27.41], [-4.05, 0.03, 29.08], [-6.28, -1.18, 56.34], [-0.13, -0.0, 56.02], [-4.23, -2.37, 54.13], [-6.28, -1.19, 52.39], [-0.13, -0.0, 51.71], [-6.28, -1.18, 49.89], [-0.13, -0.0, 49.21], [-4.23, -2.37, 47.45], [-6.28, -1.18, 45.68], [-0.13, -0.0, 45.0], [-6.28, -1.18, 43.19], [-0.13, -0.0, 42.51], [-4.23, -2.37, 40.74], [-6.28, -1.18, 38.97], [-0.13, -0.0, 38.29], [-6.28, -1.18, 36.48], [-0.13, 0.0, 35.81], [-4.22, -2.37, 34.04], [-6.29, -1.19, 32.17], [-0.13, -0.0, 31.82], [-2.18, -1.18, 56.34], [-4.23, -0.0, 56.02], [-2.18, 1.18, 54.13], [-2.18, -1.19, 52.39], [-4.23, -0.0, 51.71], [-2.18, -1.18, 49.89], [-4.23, -0.0, 49.21], [-2.18, 1.18, 47.45], [-2.18, -1.18, 45.68], [-4.23, -0.0, 45.0], [-2.18, -1.18, 43.19], [-4.23, -0.0, 42.51], [-2.18, 1.18, 40.74], [-2.18, -1.18, 38.97], [-4.23, -0.0, 38.29], [-2.18, -1.18, 36.48], [-4.23, -0.0, 35.8], [-2.18, 1.18, 34.07], [-2.17, -1.18, 32.23], [-4.23, -0.0, 31.81]], "relaxed_positions_A": [[-4.15, -0.03, 7.66], [-6.1, -1.15, 9.56], [-2.12, -1.22, 9.5], [-2.06, 1.18, 11.1], [-4.12, -2.37, 11.09], [-4.04, 0.04, 12.68], [-0.07, -0.03, 12.64], [-4.1, 2.37, 14.78], [-6.15, -1.18, 14.78], [-6.15, 1.18, 16.88], [-2.05, 1.18, 16.88], [-8.2, 0.0, 18.45], [-4.1, 0.0, 18.45], [-4.1, 2.37, 20.02], [-6.15, -1.18, 20.02], [-2.05, 1.18, 22.13], [-6.15, 1.18, 22.13], [-4.14, -0.02, 24.22], [-6.12, -3.53, 24.24], [-6.15, -1.18, 25.79], [-2.04, -1.17, 25.81], [-2.09, 1.17, 27.34], [-4.08, -2.34, 27.38], [-4.06, 0.03, 29.09], [-6.28, -1.19, 56.37], [-0.13, -0.0, 56.04], [-4.23, -2.37, 54.15], [-6.28, -1.19, 52.41], [-0.13, -0.01, 51.73], [-6.28, -1.19, 49.92], [-0.13, -0.0, 49.24], [-4.23, -2.37, 47.47], [-6.28, -1.19, 45.71], [-0.13, -0.01, 45.02], [-6.28, -1.19, 43.21], [-0.13, -0.0, 42.53], [-4.23, -2.37, 40.76], [-6.28, -1.19, 39.0], [-0.13, -0.01, 38.32], [-6.28, -1.19, 36.5], [-0.12, -0.0, 35.82], [-4.23, -2.37, 34.06], [-6.29, -1.19, 32.17], [-0.12, -0.0, 31.83], [-2.18, -1.19, 56.37], [-4.23, -0.0, 56.04], [-2.18, 1.18, 54.15], [-2.18, -1.19, 52.41], [-4.23, -0.01, 51.73], [-2.18, -1.19, 49.92], [-4.23, -0.0, 49.24], [-2.18, 1.18, 47.47], [-2.18, -1.19, 45.71], [-4.23, -0.01, 45.02], [-2.18, -1.19, 43.21], [-4.23, -0.0, 42.53], [-2.18, 1.18, 40.76], [-2.18, -1.19, 39.0], [-4.23, -0.01, 38.32], [-2.18, -1.19, 36.5], [-4.23, -0.0, 35.82], [-2.17, 1.18, 34.08], [-2.17, -1.18, 32.22], [-4.23, -0.0, 31.85]], "largest_force_eV_per_A": 0.068}, "notes_on_the_results": {"warnings": ["TlBiS₂'s bare levels, and so the dipole, are those of its partly filled plane, and may be far from a real surface's. So may the line-up, where the crystals hardly bond.", "Spin–orbit coupling may close or invert TlBiS₂'s gap, so its edges may be out by a few tenths of an eV.", "The comparison with measurements had no search of the whole zone, and took every spin–orbit shift from r²SCAN, so it doesn't test how the edges of TlBiS₂ are found here."]}, "run_times": ["structure search with the learned potential PET-MAD and D3 (64 atoms): 118 s on 16 vCPUs (AMD EPYC).", "r²SCAN+rVV10 potentials and edges of a bulk crystal in our DFT code, 2 runs (4 to 5 atoms): 6 to 7 s each on 16 vCPUs (AMD EPYC, Intel Xeon).", "HSE06 band edges of a bulk crystal in our DFT code, 2 runs (4 to 5 atoms): 8 to 9 s each on 16 vCPUs (AMD EPYC, Intel Xeon).", "r²SCAN+rVV10 relaxation of a slab in our DFT code, 3 runs (24 to 64 atoms): 40 to 69 s each on 16 vCPUs (Intel Xeon).", "r²SCAN+rVV10 single point of a slab in our DFT code, 3 runs (24 to 64 atoms): 23 to 157 s each on 16 vCPUs (Intel Xeon).", "HSE06 band edges of TlBiS₂, at listed points and over the zone, in our DFT code (4 atoms): 13 s on 16 vCPUs (AMD EPYC).", "HSE06 band edges of TlBiS₂ over the zone, without and with spin–orbit coupling, each started from r²SCAN, in our DFT code (4 atoms): 46 s on 16 vCPUs (Intel Xeon).", "HSE06 band edges of CaZn₂P₂, at listed points and over the zone, in our DFT code (5 atoms): 12 s on 16 vCPUs (Intel Xeon)."]}